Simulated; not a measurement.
{"material": "Pnma ZrPtGe(100) on P-4m2 AlInP₂(001) [zincblende (100)]", "family": "metals on semiconductors and insulators", "design": {"substrate": "AlInP2", "film": "ZrPtGe", "fit": 1}, "method": "One abrupt interface between two stoichiometric slabs in vacuum, at 0 K, with the film strained to the substrate. Indices are on the axes of each space group's standard setting. Each crystal was relaxed beforehand in r²SCAN+rVV10 in VASP. The learned potential PET-MAD ranked its faces and endings, and with D3 chose the arrangement, and but for magnetic metals and some other magnets set the film's thinning and inner displacements and each slab's far face, which DFT holds as they are. r²SCAN+rVV10 in our DFT code (PAW, 480 eV, dipole correction) relaxed up to 6 Å on each side of the interface, and the same atoms of each slab alone, for up to three pairs of endings. The values are those of the pair with the highest work of separation less the cost of its two cuts, which is the potential's less what the bare slabs gain in DFT. Band edges are those of the unstrained bulk crystals in HSE06, plus any spin–orbit shift from r²SCAN in VASP, lined up by the atoms' potentials in each slab's middle, and followed to the interface along any field there.", "check_against_measurements": {"summary": "The barriers were compared with published measurements on 249 pairs, whatever face was measured and with a pair's two barriers related by its measured gap, and were 0.45 eV off for electrons and 0.53 for holes (root mean square), with the largest misses on wide gaps. Their differences between two substrates under one metal beat predicting none, though for electrons only narrowly without the gaps of over 5 eV, but those between two metals on one substrate didn't: they were 0.44 eV off against 0.38, though 70% of those measured at 0.2 eV or more had the right sign. The works were compared with those of 62 pairs, mostly from liquid drops on ceramics or glass and then raised by 28% (the median by which the solid metals' calculated surface energies exceed their liquids' measured surface tensions), and were 0.76 J/m² too high on average, most of all on nitrides, SiC and diamond, and their differences were worse than predicting none (1.04 against 0.54 J/m²). The dipole is unchecked. Where two metals' barriers were calculated to differ by 0.65 eV or more, the measured difference was typically a third of that, so a ranking of metals is the calculation's, and may not hold in real contacts. The 25 electron barriers that were calculated at 0.6 eV or less, with 1.5 eV or more for holes, were 0.5 eV too low on average. About a fifth of the library was added after this comparison: most of its magnets, ordered alloys and semimetals, every crystal of over 24 atoms, and those with Pr, Nd or a noble gas. Eleven electron barriers with those metals, seven of them Cr's, were then 0.77 eV off, or 0.43 without Cr on BN, which was 2.2 eV too low. Three more were stopped unfinished.", "properties": {"electron barrier": {"bar": "missed, with an error in a change of substrate of 0.63 eV, against a bar of 0.40 and 1.31 for predicting no change", "least_change_taken_as_resolved": "0.65 eV"}, "hole barrier": {"bar": "missed, with an error in a change of substrate of 0.80 eV, against a bar of 0.40 and 1.71 for predicting no change", "least_change_taken_as_resolved": "0.8 eV"}}, "failed": {"a barrier's change between two metals on one substrate": "an error of 0.44 eV, against a bar of 0.40 and 0.38 for predicting no change", "work of separation": "an error in a change of 1.04 J/m², against a bar of 0.45 and 0.54 for predicting no change"}}, "warnings": ["Under this face, AlInP₂'s ordered cell has planes with unlike shares of In and Al, where a random alloy's are alike. So its bare levels and the values belong to this ordering and ending, and needn't be the alloy's.", "AlInP₂ is a small ordered cell, which stands for a crystal whose mixed atoms are usually disordered. Its gap and band edges may differ from a random one's by a few tenths of an eV.", "Nothing tests how far the two crystals would react in time, or whether this interface could be grown. Other faces, endings or oxygen contents can give very different values."], "caution": "Some of these results are doubtful; see the notes after them.", "substrate": {"formula": "AlInP2", "space_group": "P-4m2", "lattice_lengths_A": [4.0, 4.0, 5.688], "face": "(001)", "cells_in_the_ending": 2, "outer_planes_before_relaxing": "In, P₂ at 1.5 Å, Al₂ at 2.8 Å", "on_the_relaxed_bare_face": "each element's outermost atom lies at a depth of 0.0 Å for In, 0.3 Å for P and 1.7 Å for Al", "hse06_gap_eV": 2.19, "r2scan_rvv10_gap_without_spin_orbit_coupling_eV": 1.84, "spin_orbit_coupling_included": true, "bare_ionisation_energy_eV": 5.25, "bare_electron_affinity_eV": 3.06}, "film": {"formula": "ZrPtGe", "space_group": "Pnma", "lattice_lengths_A": [6.677, 3.977, 7.685], "face": "(100)", "cells_in_the_ending": 1, "outer_planes_before_relaxing": "Zr, Zr at 0.4 Å, Pt at 1.1 Å, Ge₂ at 1.9 Å", "on_the_relaxed_bare_face": "each element's outermost atom lies at a depth of 0.0 Å for Zr, 0.9 Å for Pt and 1.3 Å for Ge", "note": "The lattice lengths are the unstrained crystal's, and the bare levels the strained film's.", "bare_work_function_eV": 3.58}, "fit": "2 cells of ZrPtGe(100) on 4 of AlInP₂(001), with [010] along [010], in 64.0 Å² and 112 atoms; the film is strained by +4.1% and +0.6% in the plane and −1.9% along its normal", "values": {"electron_barrier_eV": 1.03, "hole_barrier_eV": 1.15, "work_of_separation_J_per_m2": 2.76, "shortest_distance_across_A": 2.35, "interface_dipole_eV": -0.51}, "standard_errors": {}, "definitions": {"electron_barrier_eV": "The substrate's conduction edge less the Fermi level.", "hole_barrier_eV": "The Fermi level less the substrate's valence edge.", "work_of_separation_J_per_m2": "The energy to part the interface into two relaxed slabs, with the film still strained.", "shortest_distance_across_A": "The shortest distance between an atom of the substrate and one of the film.", "interface_dipole_eV": "How far joining raises the film's levels against the substrate's, from where a common vacuum level puts them."}, "search": ["the learned potential PET-MAD, with D3's dispersion, relaxed 48 placings of 3 pairs of endings, and has a work of separation of 2.88 J/m² for this one", "AlInP₂(001) is made neutral by a partly filled outer plane, and ends, before relaxing and in 2 cells of its face, in In, P₂ at 1.5 Å, Al₂ at 2.8 Å", "ZrPtGe ends, before relaxing and in one cell of its face, in Zr, Zr at 0.4 Å, Pt at 1.1 Å, Ge₂ at 1.9 Å", "AlInP₂'s indices are on its ordered cell's axes, and its (001) is the (100) face of its parent zincblende"], "other_endings": ["in the same DFT with ZrPtGe ending in Zr, Pt at 0.8 Å, Ge₂ at 1.5 Å, Pt at 2.2 Å, which ranks 0.72 J/m² behind: electron barrier 1.01 eV, hole barrier 1.17 eV, dipole −0.68 eV and work of separation 2.03 J/m², with a bare work function of 3.39 eV for ZrPtGe and Pt–P nearest across (its joined cell's furthest atom, of In, moved 2.75 Å; less sure, for a rearranged joined cell)", "in the same DFT with ZrPtGe ending in Pt, Ge₂ at 0.7 Å, Pt at 1.4 Å, Zr at 2.2 Å, which ranks 1.39 J/m² behind: electron barrier 1.39 eV, hole barrier 0.80 eV, dipole +0.66 eV and work of separation 1.39 J/m², with a bare work function of 5.10 eV for ZrPtGe and Pt–P nearest across (its joined cell's furthest atom, of In, moved 1.00 Å)"], "bonding": "shortest distance across 2.35 Å (Pt–P, the film's atom first); contacts within 1.17 times their covalent radii and 0.7 Å of both atoms' shortest: Pt–P 1.6 per nm² at 2.35 Å, Pt–In 1.6 per nm² at 2.61 Å, Zr–P 10.9 per nm² at 2.67–2.74 Å, Zr–In 7.8 per nm² at 2.92–3.04 Å, Zr–Al 3.1 per nm² at 3.15–3.16 Å", "structure": {"cell_A": [[0.0, 7.999, 0.0], [-7.999, 0.0, 0.0], [0.0, 0.0, 48.0]], "symbols": "In P P Al Al P P In In P P Al Al P P In In P P Al Al P P In In P P Al Al P P In In P P Al Al P P In In P P Al Al P P In In P P Al Al P P In In P P Al Al P P In Pt Ge Ge Pt Zr Zr Pt Ge Ge Pt Zr Zr Pt Ge Ge Pt Zr Zr Pt Ge Ge Pt Zr Zr Pt Ge Ge Pt Zr Zr Pt Ge Ge Pt Zr Zr Pt Ge Ge Pt Zr Zr Pt Ge Ge Pt Zr Zr", "substrate_atoms": 64, "positions_from_the_learned_potential_A": [[-0.0, 0.01, 7.09], [-0.0, 5.65, 7.39], [-0.0, 2.36, 7.39], [-6.0, 2.0, 8.75], [-6.0, 6.0, 8.75], [-5.98, 4.0, 10.07], [-2.02, 4.0, 10.07], [0.0, 0.0, 11.61], [0.0, 4.0, 11.61], [-0.0, 6.0, 13.16], [0.0, 2.0, 13.16], [-6.0, 2.0, 14.46], [-6.0, 6.0, 14.46], [-6.0, 4.0, 15.75], [-2.0, 4.0, 15.75], [0.0, 0.0, 17.3], [0.0, 4.0, 17.3], [-0.0, 6.0, 18.85], [0.0, 2.0, 18.85], [-6.0, 2.0, 20.15], [-6.0, 6.0, 20.15], [-6.0, 4.0, 21.44], [-2.0, 4.0, 21.44], [-0.02, 0.0, 22.95], [-7.98, 4.0, 22.96], [-7.97, 6.0, 24.47], [-7.97, 1.99, 24.47], [-6.03, 1.84, 25.87], [-6.03, 6.17, 25.87], [-4.03, 4.0, 28.17], [-1.98, 4.0, 27.21], [-6.76, 4.0, 27.2], [-4.0, 4.01, 7.09], [-4.0, 1.65, 7.39], [-4.0, 6.36, 7.39], [-2.0, 6.0, 8.75], [-2.0, 2.0, 8.75], [-1.98, 8.0, 10.07], [-6.02, 0.0, 10.07], [-4.0, 4.0, 11.61], [-4.0, 0.0, 11.61], [-4.0, 2.0, 13.16], [-4.0, 6.0, 13.16], [-2.0, 6.0, 14.46], [-2.0, 2.0, 14.46], [-2.0, 0.0, 15.75], [-6.0, 0.0, 15.75], [-4.0, 4.0, 17.3], [-4.0, 0.0, 17.3], [-4.0, 2.0, 18.85], [-4.0, 6.0, 18.85], [-2.0, 6.0, 20.15], [-2.0, 2.0, 20.15], [-2.0, 0.0, 21.44], [-6.0, 0.0, 21.44], [-4.02, 4.0, 23.04], [-3.99, 0.0, 22.99], [-4.0, 1.96, 24.61], [-4.0, 6.04, 24.61], [-1.92, 5.98, 25.82], [-1.93, 2.03, 25.82], [-1.48, 0.01, 26.97], [-6.48, 0.0, 27.39], [-3.76, 7.91, 27.89], [-2.58, 1.99, 40.91], [-4.14, 8.0, 40.9], [-7.93, 2.0, 40.78], [-6.58, 8.0, 39.93], [-1.48, 8.0, 39.36], [-4.64, 1.99, 38.98], [-7.63, 2.0, 38.11], [-6.12, 7.99, 37.48], [-2.14, 2.0, 37.41], [-3.63, 0.0, 36.8], [-0.53, 8.0, 36.02], [-5.6, 1.99, 35.64], [-2.51, 2.0, 34.86], [-4.01, 7.99, 34.28], [-0.03, 2.0, 34.11], [-6.51, 8.0, 33.57], [-1.62, 7.99, 32.71], [-4.5, 2.0, 32.41], [-7.64, 1.99, 31.56], [-6.12, 7.99, 31.05], [-2.1, 1.96, 30.63], [-3.66, 8.0, 30.5], [-0.39, 8.0, 29.38], [-5.66, 2.03, 29.09], [-2.58, 5.99, 40.91], [-4.14, 4.0, 40.9], [-7.93, 6.0, 40.78], [-6.58, 4.0, 39.93], [-1.48, 4.0, 39.36], [-4.64, 5.99, 38.98], [-7.63, 6.0, 38.11], [-6.12, 3.99, 37.48], [-2.14, 6.0, 37.41], [-3.63, 4.0, 36.8], [-0.53, 4.0, 36.02], [-5.6, 5.99, 35.64], [-2.51, 6.0, 34.86], [-4.01, 3.99, 34.28], [-0.03, 6.0, 34.12], [-6.51, 4.0, 33.58], [-1.65, 4.0, 32.7], [-4.5, 5.99, 32.41], [-7.64, 6.0, 31.56], [-6.13, 3.99, 31.07], [-2.1, 6.03, 30.63], [-3.64, 3.99, 30.46], [-0.56, 4.0, 29.54], [-5.68, 5.96, 29.09]], "relaxed_positions_A": [[-0.0, 0.01, 7.09], [-0.0, 5.65, 7.39], [-0.0, 2.36, 7.39], [-6.0, 2.0, 8.75], [-6.0, 6.0, 8.75], [-5.98, 4.0, 10.07], [-2.02, 4.0, 10.07], [0.0, 0.0, 11.61], [0.0, 4.0, 11.61], [0.0, 6.0, 13.16], [0.0, 2.0, 13.16], [-6.0, 2.0, 14.46], [-6.0, 6.0, 14.46], [-6.0, 4.0, 15.75], [-2.0, 4.0, 15.75], [0.0, 0.0, 17.3], [0.0, 4.0, 17.3], [0.0, 6.0, 18.85], [0.0, 2.0, 18.85], [-6.0, 2.0, 20.15], [-6.0, 6.0, 20.15], [-6.0, 4.0, 21.44], [-2.0, 4.0, 21.44], [-0.01, -0.0, 22.97], [-7.98, 4.0, 22.97], [-7.93, 5.99, 24.51], [-7.94, 2.0, 24.51], [-5.99, 1.83, 25.92], [-5.98, 6.16, 25.93], [-4.03, 4.0, 28.17], [-2.0, 4.0, 27.18], [-6.87, 3.99, 27.2], [-4.0, 4.01, 7.09], [-4.0, 1.65, 7.39], [-4.0, 6.36, 7.39], [-2.0, 6.0, 8.75], [-2.0, 2.0, 8.75], [-1.98, 8.0, 10.07], [-6.02, 0.0, 10.07], [-4.0, 4.0, 11.61], [-4.0, 0.0, 11.61], [-4.0, 2.0, 13.16], [-4.0, 6.0, 13.16], [-2.0, 6.0, 14.46], [-2.0, 2.0, 14.46], [-2.0, 0.0, 15.75], [-6.0, 0.0, 15.75], [-4.0, 4.0, 17.3], [-4.0, 0.0, 17.3], [-4.0, 2.0, 18.85], [-4.0, 6.0, 18.85], [-2.0, 6.0, 20.15], [-2.0, 2.0, 20.15], [-2.0, 0.0, 21.44], [-6.0, 0.0, 21.44], [-4.02, 4.0, 23.03], [-3.99, -0.0, 22.99], [-4.0, 1.97, 24.59], [-4.0, 6.03, 24.59], [-1.93, 5.98, 25.8], [-1.94, 2.02, 25.81], [-1.56, 0.0, 26.97], [-6.49, 0.0, 27.45], [-3.78, 7.95, 27.96], [-2.63, 2.0, 40.93], [-4.19, 8.0, 40.92], [-7.98, 2.0, 40.8], [-6.62, 8.0, 39.96], [-1.53, 8.0, 39.38], [-4.69, 1.99, 39.0], [-7.68, 2.0, 38.14], [-6.17, 7.99, 37.5], [-2.19, 2.0, 37.43], [-3.68, 0.0, 36.83], [-0.58, 8.0, 36.04], [-5.65, 2.0, 35.66], [-2.56, 2.0, 34.88], [-4.07, 8.0, 34.28], [-0.07, 2.0, 34.16], [-6.57, 8.0, 33.56], [-1.66, 8.0, 32.76], [-4.54, 2.03, 32.42], [-7.66, 1.98, 31.58], [-6.12, 7.99, 31.01], [-2.1, 1.97, 30.7], [-3.64, 8.0, 30.57], [-0.38, 8.0, 29.36], [-5.67, 2.06, 29.06], [-2.63, 5.99, 40.93], [-4.19, 4.0, 40.92], [-7.98, 6.0, 40.8], [-6.62, 4.0, 39.96], [-1.53, 4.0, 39.38], [-4.69, 5.99, 39.0], [-7.68, 6.0, 38.14], [-6.17, 3.99, 37.5], [-2.19, 6.0, 37.43], [-3.68, 4.0, 36.83], [-0.58, 4.0, 36.04], [-5.65, 5.99, 35.66], [-2.56, 6.0, 34.88], [-4.06, 4.0, 34.31], [-0.07, 6.0, 34.16], [-6.57, 4.0, 33.57], [-1.68, 4.0, 32.76], [-4.54, 5.96, 32.41], [-7.66, 6.02, 31.59], [-6.19, 3.99, 31.04], [-2.1, 6.03, 30.71], [-3.63, 4.0, 30.49], [-0.63, 4.0, 29.53], [-5.69, 5.93, 29.06]], "largest_force_eV_per_A": 0.04}, "notes_on_the_results": {"known_limit": "Against measurements of liquid metals on crystals with a gap, this method's works of separation did worse than predicting no change. They are those of ideal, clean faces, and can be many times the measured ones, above all on diamond, SiC and nitrides. ", "warnings": ["AlInP₂'s bare levels, and so the dipole, are those of its partly filled plane, and may be far from a real surface's. So may the line-up, where the crystals hardly bond.", "The joined cell has rearranged, moving an atom of P in AlInP₂ by 2.2 Å, and another search could end elsewhere.", "The crystals have begun to react or mix, and the values include that. These atoms have lost at least half of their shortest bonds to their own crystal, and are bonded to the other: 1 P of AlInP₂ (from Al to Pt)."]}, "run_times": ["structure search with the learned potential PET-MAD and D3 (112 atoms): 294 s on 16 vCPUs (AMD EPYC).", "r²SCAN+rVV10 potentials and edges of a bulk crystal in our DFT code (4 atoms): 5 s on 16 vCPUs (AMD EPYC).", "HSE06 band edges of a bulk crystal in our DFT code (4 atoms): 7 s on 16 vCPUs (AMD EPYC).", "r²SCAN+rVV10 relaxation of a slab in our DFT code, 7 runs (48 to 112 atoms): 43 to 170 s each on 16 vCPUs (AMD EPYC, Intel Xeon).", "r²SCAN+rVV10 single point of a slab in our DFT code, 7 runs (48 to 112 atoms): 39 to 146 s each on 16 vCPUs (AMD EPYC, Intel Xeon)."]}